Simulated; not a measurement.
{"material": "R-3m RbHoS₂(10-14) on R3m InGaZnO₄(11-20)", "family": "junctions of semiconductors and insulators", "design": {"substrate": "InGaZnO4", "film": "RbHoS2", "fit": 1}, "method": "One abrupt interface between two stoichiometric slabs in vacuum, at 0 K, with the film strained to the substrate. Indices are on the axes of each space group's standard setting. Each crystal was relaxed beforehand in r²SCAN+rVV10 in VASP. The learned potential PET-MAD ranked its faces and endings, and with D3 chose the arrangement, and but for magnetic metals and some other magnets set the film's thinning and inner displacements and each slab's far face, which DFT holds as they are. r²SCAN+rVV10 in our DFT code (PAW, 480 eV, dipole correction) relaxed up to 6 Å on each side of the interface, and the same atoms of each slab alone, for up to three pairs of endings. The values are those of the pair with the highest work of separation less the cost of its two cuts, which is the potential's less what the bare slabs gain in DFT. Band edges are those of the unstrained bulk crystals in HSE06, plus any spin–orbit shift from r²SCAN in VASP, lined up by the atoms' potentials in each slab's middle, and followed to the interface along any field there.", "check_against_measurements": {"summary": "The valence offsets were compared with published measurements on 103 pairs, whatever face was measured, and the conduction offsets on 40, many of them derived from measured gaps. They were 0.91 and 0.93 eV off (root mean square). Half of the valence offsets were within 0.38 eV, but 19 missed by over 1 eV, and the worst by 3.9 eV. Sorted afterwards, those with a face that is said to be made neutral by a partly filled plane, or with a warning of a field, did no better than predicting no change, and those with a gap of over 6 eV were about 1.2 eV off. The work and the dipole are unchecked. About a fifth of the library was added after this comparison: most of its magnets, ordered alloys and semimetals, every crystal of over 24 atoms, and those with Pr, Nd or a noble gas.", "properties": {"valence offset": {"bar": "missed, with a mean error in a change of 0.92 eV, against a bar of 0.35 and 1.76 for predicting no change", "least_change_taken_as_resolved": "0.95 eV"}, "conduction offset": {"bar": "missed, with a mean error in a change of 0.70 eV, against a bar of 0.35 and 1.42 for predicting no change", "least_change_taken_as_resolved": "0.95 eV"}}}, "known_limit": "Where our DFT code holds a lanthanide's 4f shell in the core, it uses pslibrary's PAW files with an added f projector. That projector was set by agreement with VASP, so a repeat in VASP isn't wholly independent. Our DFT code often warns that a k-mesh, which is shifted off Γ, lacks the crystal's symmetry. For 107 bulk crystals with that warning, the HSE06 gaps were within 0.1 eV of VASP's. Its effect on the slabs is untested.", "warnings": ["The 4f electrons of Ho are held in the core, as for a trivalent atom, by pslibrary's PAW files with an added f projector that was set by agreement with VASP.", "InGaZnO₄ is a small ordered cell, which stands for a crystal whose mixed atoms are usually disordered. Its gap and band edges may differ from a random one's by a few tenths of an eV.", "Nothing tests how far the two crystals would react in time, or whether this interface could be grown. Other faces, endings or oxygen contents can give very different values."], "substrate": {"formula": "InGaZnO4", "space_group": "R3m", "lattice_lengths_A": [3.31, 3.31, 25.721], "face": "(11-20)", "cells_in_the_ending": 1, "outer_planes_before_relaxing": "InGaZnO₄, InGaZnO₄ at 1.7 Å", "on_the_relaxed_bare_face": "each element's outermost atom lies at a depth of 0.0 Å for O, 0.3 Å for In, 0.3 Å for Ga and 0.4 Å for Zn", "hse06_gap_eV": 2.99, "r2scan_rvv10_gap_without_spin_orbit_coupling_eV": 1.71, "spin_orbit_coupling_included": true, "bare_ionisation_energy_eV": 7.15, "bare_electron_affinity_eV": 4.16}, "film": {"formula": "RbHoS2", "space_group": "R-3m", "lattice_lengths_A": [4.022, 4.022, 22.815], "face": "(10-14)", "cells_in_the_ending": 1, "outer_planes_before_relaxing": "RbHoS, S at 0.5 Å, RbHoS at 3.1 Å", "on_the_relaxed_bare_face": "each element's outermost atom lies at a depth of 0.0 Å for Rb, 0.2 Å for S and 0.8 Å for Ho", "note": "The lattice lengths are the unstrained crystal's, and the bare levels the strained film's.", "hse06_gap_eV": 3.16, "r2scan_rvv10_gap_without_spin_orbit_coupling_eV": 2.62, "spin_orbit_coupling_included": true, "bare_ionisation_energy_eV": 4.59, "bare_electron_affinity_eV": 1.43}, "fit": "3 cells of RbHoS₂(10-14) on 2 of InGaZnO₄(11-20), with [12-3-1] along [2-201], in 98.3 Å² and 238 atoms; the film is strained by −3.9% and −4.8% in the plane and +1.9% along its normal", "values": {"valence_offset_eV": 1.08, "conduction_offset_eV": 1.25, "work_of_separation_J_per_m2": 1.52, "shortest_distance_across_A": 2.21, "interface_dipole_eV": -1.47, "alignment": "staggered (type II), with the lower conduction edge in InGaZnO₄ and the higher valence edge in RbHoS₂"}, "standard_errors": {}, "definitions": {"valence_offset_eV": "The film's valence edge less the substrate's.", "conduction_offset_eV": "The film's conduction edge less the substrate's.", "work_of_separation_J_per_m2": "The energy to part the interface into two relaxed slabs, with the film still strained.", "shortest_distance_across_A": "The shortest distance between an atom of the substrate and one of the film.", "interface_dipole_eV": "How far joining raises the film's levels against the substrate's, from where a common vacuum level puts them."}, "search": ["the learned potential PET-MAD, with D3's dispersion, relaxed 32 placings, and has a work of separation of 1.51 J/m² for this one", "InGaZnO₄ ends, before relaxing and in one cell of its face, in InGaZnO₄, InGaZnO₄ at 1.7 Å", "RbHoS₂ ends, before relaxing and in one cell of its face, in RbHoS, S at 0.5 Å, RbHoS at 3.1 Å", "the potential has no spin, and was given Y in place of Ho"], "other_endings": [], "bonding": "shortest distance across 2.21 Å (Ho–O, the film's atom first); contacts within 1.17 times their covalent radii and 0.7 Å of both atoms' shortest: Ho–O 4.1 per nm² at 2.21–2.30 Å, S–Zn 2.0 per nm² at 2.34–2.62 Å, S–Ga 2.0 per nm² at 2.35–2.61 Å, S–In 2.0 per nm² at 2.49–2.65 Å, Rb–O 4.1 per nm² at 2.68–2.82 Å", "structure": {"cell_A": [[-3.822, 8.574, 0.0], [-11.466, 0.0, 0.0], [0.0, 0.0, 51.2]], "symbols": "Zn In Ga O O O O Zn In Ga O O O O Zn In Ga O O O O Zn In Ga O O O O Zn In Ga O O O O Zn In Ga O O O O Zn In Ga O O O O Zn In Ga O O O O Zn In Ga O O O O Zn In Ga O O O O Zn In Ga O O O O Zn In Ga O O O O Zn In Ga O O O O Zn In Ga O O O O Zn In Ga O O O O Zn In Ga O O O O Zn In Ga O O O O Zn In Ga O O O O Zn In Ga O O O O Zn In Ga O O O O Zn In Ga O O O O Zn In Ga O O O O S Rb Ho S S Rb Ho S S Rb Ho S S Rb Ho S S Rb Ho S S Rb Ho S S Rb Ho S S Rb Ho S S Rb Ho S S Rb Ho S S Rb Ho S S Rb Ho S S Rb Ho S S Rb Ho S S Rb Ho S S Rb Ho S S Rb Ho S S Rb Ho S S Rb Ho S S Rb Ho S S Rb Ho S", "substrate_atoms": 154, "positions_from_the_learned_potential_A": [[-11.1, 0.28, 7.07], [-3.8, 3.44, 6.96], [-13.57, 6.02, 6.98], [-3.95, 5.73, 6.85], [-13.36, 7.83, 6.73], [-13.31, 4.18, 6.7], [-11.15, 2.14, 6.81], [-6.64, 8.57, 8.36], [-12.4, 3.05, 8.38], [-10.54, 6.09, 8.46], [-12.43, 6.1, 8.52], [-10.44, 8.07, 8.34], [-4.85, 4.14, 8.69], [-2.82, 2.0, 8.38], [-15.27, 8.55, 10.13], [-3.82, 2.96, 10.13], [-13.38, 6.05, 10.14], [-3.82, 6.18, 10.11], [-13.33, 8.07, 10.07], [-1.95, 4.1, 10.1], [-11.49, 1.94, 10.11], [-2.87, 0.01, 11.76], [-12.42, 3.03, 11.76], [-10.51, 6.06, 11.76], [-12.42, 6.07, 11.76], [-10.51, 8.02, 11.76], [-4.78, 4.11, 11.76], [-2.87, 1.97, 11.76], [-11.47, 0.01, 13.42], [-3.82, 3.03, 13.42], [-13.38, 6.06, 13.42], [-3.82, 6.07, 13.42], [-13.38, 8.02, 13.42], [-1.91, 4.11, 13.42], [-11.47, 1.97, 13.42], [-2.87, 0.01, 15.07], [-12.42, 3.03, 15.07], [-10.51, 6.06, 15.07], [-12.42, 6.07, 15.07], [-10.51, 8.02, 15.07], [-4.78, 4.11, 15.07], [-2.87, 1.97, 15.07], [-11.47, 0.01, 16.73], [-3.82, 3.03, 16.73], [-13.38, 6.06, 16.73], [-3.82, 6.07, 16.73], [-13.38, 8.02, 16.73], [-1.91, 4.11, 16.73], [-11.47, 1.97, 16.73], [-2.87, 0.01, 18.38], [-12.42, 3.03, 18.38], [-10.51, 6.06, 18.38], [-12.42, 6.07, 18.38], [-10.51, 8.02, 18.38], [-4.78, 4.11, 18.38], [-2.87, 1.97, 18.38], [-3.81, 8.54, 20.04], [-3.83, 2.98, 20.0], [-13.37, 6.05, 20.03], [-3.81, 6.14, 20.03], [-13.35, 8.03, 20.05], [-1.93, 4.1, 20.03], [-11.46, 1.95, 20.03], [-2.85, 0.01, 21.72], [-12.4, 3.04, 21.65], [-10.51, 6.08, 21.73], [-12.42, 6.03, 21.69], [-10.52, 8.04, 21.76], [-4.86, 4.13, 21.48], [-2.85, 2.01, 21.74], [-11.45, 0.09, 23.35], [-3.84, 3.33, 23.19], [-13.45, 5.99, 23.32], [-3.84, 5.67, 23.28], [-13.47, 7.87, 23.34], [-13.24, 4.05, 23.41], [-11.38, 2.07, 23.29], [-5.37, 0.28, 7.07], [-9.53, 3.44, 6.96], [-7.84, 6.02, 6.98], [-9.68, 5.73, 6.85], [-7.63, 7.83, 6.73], [-7.58, 4.18, 6.7], [-5.42, 2.14, 6.81], [-12.37, 8.57, 8.36], [-6.66, 3.05, 8.38], [-4.81, 6.09, 8.46], [-6.7, 6.1, 8.52], [-4.71, 8.07, 8.34], [-10.59, 4.14, 8.69], [-8.55, 2.0, 8.38], [-9.53, 8.55, 10.13], [-9.55, 2.96, 10.13], [-7.65, 6.05, 10.14], [-9.55, 6.18, 10.11], [-7.6, 8.07, 10.07], [-7.68, 4.1, 10.1], [-5.75, 1.94, 10.11], [-8.6, 0.01, 11.76], [-6.69, 3.03, 11.76], [-4.78, 6.06, 11.76], [-6.69, 6.07, 11.76], [-4.78, 8.02, 11.76], [-10.51, 4.11, 11.76], [-8.6, 1.97, 11.76], [-5.73, 0.01, 13.42], [-9.55, 3.03, 13.42], [-7.64, 6.06, 13.42], [-9.55, 6.07, 13.42], [-7.64, 8.02, 13.42], [-7.64, 4.11, 13.42], [-5.73, 1.97, 13.42], [-8.6, 0.01, 15.07], [-6.69, 3.03, 15.07], [-4.78, 6.06, 15.07], [-6.69, 6.07, 15.07], [-4.78, 8.02, 15.07], [-10.51, 4.11, 15.07], [-8.6, 1.97, 15.07], [-5.73, 0.01, 16.73], [-9.55, 3.03, 16.73], [-7.64, 6.06, 16.73], [-9.55, 6.07, 16.73], [-7.64, 8.02, 16.73], [-7.64, 4.11, 16.73], [-5.73, 1.97, 16.73], [-8.6, 0.01, 18.38], [-6.69, 3.03, 18.38], [-4.78, 6.06, 18.38], [-6.69, 6.07, 18.38], [-4.78, 8.02, 18.38], [-10.51, 4.11, 18.38], [-8.6, 1.97, 18.38], [-9.56, 8.54, 20.03], [-9.55, 3.01, 20.0], [-7.64, 6.06, 20.04], [-9.56, 6.14, 20.06], [-7.62, 8.06, 20.06], [-7.66, 4.11, 20.03], [-5.75, 1.93, 20.0], [-12.48, 8.52, 21.76], [-6.69, 3.0, 21.67], [-4.78, 6.06, 21.69], [-6.7, 6.17, 21.7], [-4.75, 8.03, 21.76], [-10.5, 4.13, 21.62], [-8.61, 1.92, 21.71], [-5.66, 0.17, 23.21], [-9.51, 3.15, 23.21], [-7.69, 6.01, 23.32], [-9.63, 6.03, 23.42], [-7.64, 8.05, 23.41], [-7.65, 4.12, 23.19], [-5.55, 2.07, 23.22], [-13.9, 6.88, 44.23], [-8.13, 4.27, 44.5], [-11.34, 7.16, 43.67], [-11.19, 4.45, 43.64], [-11.36, 7.17, 41.02], [-8.09, 1.68, 40.96], [-11.21, 4.47, 40.84], [-8.59, 4.69, 40.57], [-11.33, 4.57, 38.07], [-11.86, 7.63, 37.8], [-8.67, 4.78, 37.8], [-8.56, 2.12, 37.52], [-8.76, 4.83, 35.04], [-11.83, 5.04, 34.77], [-8.64, 2.18, 34.77], [-12.36, 8.1, 34.49], [-8.73, 2.24, 32.01], [-9.26, 5.3, 31.74], [-12.44, 8.16, 31.74], [-12.33, 5.51, 31.46], [-12.55, 8.26, 29.0], [-9.27, 2.76, 28.79], [-12.46, 5.57, 28.66], [-9.83, 5.82, 28.43], [-12.58, 5.69, 25.79], [-4.22, 5.85, 25.94], [-9.94, 5.92, 25.62], [-9.75, 3.25, 25.69], [-7.53, 1.16, 44.23], [-5.58, 7.13, 44.5], [-4.97, 1.44, 43.67], [-8.64, 7.31, 43.64], [-4.99, 1.45, 41.02], [-5.55, 4.53, 40.96], [-8.66, 7.33, 40.84], [-6.04, 7.55, 40.57], [-8.78, 7.42, 38.07], [-5.49, 1.92, 37.8], [-6.12, 7.63, 37.8], [-6.01, 4.98, 37.52], [-6.21, 7.69, 35.04], [-9.28, 7.9, 34.77], [-6.1, 5.04, 34.77], [-5.99, 2.39, 34.49], [-6.19, 5.1, 32.01], [-6.71, 8.16, 31.74], [-6.07, 2.45, 31.74], [-9.78, 8.37, 31.46], [-6.16, 2.56, 28.96], [-6.75, 5.6, 28.79], [-9.89, 8.47, 28.66], [-3.42, 0.08, 28.39], [-9.98, 8.55, 25.86], [-9.21, 0.19, 25.82], [-3.48, 0.08, 25.52], [-7.24, 6.0, 25.64], [-4.98, 4.02, 44.23], [-10.68, 1.41, 44.5], [-2.42, 4.3, 43.67], [-2.27, 1.6, 43.64], [-2.44, 4.31, 41.02], [-14.46, 7.39, 40.96], [-2.29, 1.61, 40.84], [-11.13, 1.83, 40.57], [-2.41, 1.71, 38.07], [-2.94, 4.77, 37.8], [-11.22, 1.92, 37.8], [-14.93, 7.84, 37.52], [-11.31, 1.97, 35.04], [-2.91, 2.18, 34.77], [-3.55, 7.9, 34.77], [-3.44, 5.25, 34.49], [-3.64, 7.95, 32.01], [-11.81, 2.44, 31.74], [-3.52, 5.3, 31.74], [-3.41, 2.65, 31.46], [-3.64, 5.4, 29.02], [-4.17, 8.5, 28.73], [-3.49, 2.72, 28.66], [-12.35, 2.96, 28.3], [-3.56, 2.79, 25.79], [-6.66, 2.99, 25.56], [-12.37, 2.96, 25.2], [-0.86, 0.26, 25.53]], "relaxed_positions_A": [[-11.1, 0.28, 7.07], [-3.8, 3.44, 6.96], [-13.57, 6.02, 6.98], [-3.95, 5.73, 6.85], [-13.36, 7.83, 6.73], [-13.31, 4.18, 6.7], [-11.15, 2.14, 6.81], [-6.64, 8.57, 8.36], [-12.4, 3.05, 8.38], [-10.54, 6.09, 8.46], [-12.43, 6.1, 8.52], [-10.44, 8.07, 8.34], [-4.85, 4.14, 8.69], [-2.82, 2.0, 8.38], [-15.27, 8.55, 10.13], [-3.82, 2.96, 10.13], [-13.38, 6.05, 10.14], [-3.82, 6.18, 10.11], [-13.33, 8.07, 10.07], [-1.95, 4.1, 10.1], [-11.49, 1.94, 10.11], [-2.87, 0.01, 11.76], [-12.42, 3.03, 11.76], [-10.51, 6.06, 11.76], [-12.42, 6.07, 11.76], [-10.51, 8.02, 11.76], [-4.78, 4.11, 11.76], [-2.87, 1.97, 11.76], [-11.47, 0.01, 13.42], [-3.82, 3.03, 13.42], [-13.38, 6.06, 13.42], [-3.82, 6.07, 13.42], [-13.38, 8.02, 13.42], [-1.91, 4.11, 13.42], [-11.47, 1.97, 13.42], [-2.87, 0.01, 15.07], [-12.42, 3.03, 15.07], [-10.51, 6.06, 15.07], [-12.42, 6.07, 15.07], [-10.51, 8.02, 15.07], [-4.78, 4.11, 15.07], [-2.87, 1.97, 15.07], [-11.47, 0.01, 16.73], [-3.82, 3.03, 16.73], [-13.38, 6.06, 16.73], [-3.82, 6.07, 16.73], [-13.38, 8.02, 16.73], [-1.91, 4.11, 16.73], [-11.47, 1.97, 16.73], [-2.87, 0.01, 18.38], [-12.42, 3.03, 18.38], [-10.51, 6.06, 18.38], [-12.42, 6.07, 18.38], [-10.51, 8.02, 18.38], [-4.78, 4.11, 18.38], [-2.87, 1.97, 18.38], [-3.81, 8.55, 20.04], [-3.83, 2.98, 20.0], [-13.38, 6.05, 20.03], [-3.82, 6.14, 20.03], [-13.35, 8.02, 20.05], [-1.93, 4.1, 20.03], [-11.46, 1.95, 20.02], [-2.86, 0.02, 21.72], [-12.4, 3.04, 21.65], [-10.52, 6.07, 21.73], [-12.42, 6.03, 21.69], [-10.52, 8.04, 21.77], [-4.86, 4.13, 21.48], [-2.85, 2.01, 21.73], [-11.46, 0.1, 23.34], [-3.84, 3.32, 23.2], [-13.45, 5.99, 23.33], [-3.85, 5.67, 23.28], [-13.49, 7.87, 23.33], [-13.24, 4.04, 23.4], [-11.38, 2.08, 23.29], [-5.37, 0.28, 7.07], [-9.53, 3.44, 6.96], [-7.84, 6.02, 6.98], [-9.68, 5.73, 6.85], [-7.63, 7.83, 6.73], [-7.58, 4.18, 6.7], [-5.42, 2.14, 6.81], [-12.37, 8.57, 8.36], [-6.66, 3.05, 8.38], [-4.81, 6.09, 8.46], [-6.7, 6.1, 8.52], [-4.71, 8.07, 8.34], [-10.59, 4.14, 8.69], [-8.55, 2.0, 8.38], [-9.53, 8.55, 10.13], [-9.55, 2.96, 10.13], [-7.65, 6.05, 10.14], [-9.55, 6.18, 10.11], [-7.6, 8.07, 10.07], [-7.68, 4.1, 10.1], [-5.75, 1.94, 10.11], [-8.6, 0.01, 11.76], [-6.69, 3.03, 11.76], [-4.78, 6.06, 11.76], [-6.69, 6.07, 11.76], [-4.78, 8.02, 11.76], [-10.51, 4.11, 11.76], [-8.6, 1.97, 11.76], [-5.73, 0.01, 13.42], [-9.55, 3.03, 13.42], [-7.64, 6.06, 13.42], [-9.55, 6.07, 13.42], [-7.64, 8.02, 13.42], [-7.64, 4.11, 13.42], [-5.73, 1.97, 13.42], [-8.6, 0.01, 15.07], [-6.69, 3.03, 15.07], [-4.78, 6.06, 15.07], [-6.69, 6.07, 15.07], [-4.78, 8.02, 15.07], [-10.51, 4.11, 15.07], [-8.6, 1.97, 15.07], [-5.73, 0.01, 16.73], [-9.55, 3.03, 16.73], [-7.64, 6.06, 16.73], [-9.55, 6.07, 16.73], [-7.64, 8.02, 16.73], [-7.64, 4.11, 16.73], [-5.73, 1.97, 16.73], [-8.6, 0.01, 18.38], [-6.69, 3.03, 18.38], [-4.78, 6.06, 18.38], [-6.69, 6.07, 18.38], [-4.78, 8.02, 18.38], [-10.51, 4.11, 18.38], [-8.6, 1.97, 18.38], [-9.56, 8.55, 20.04], [-9.55, 3.01, 20.01], [-7.65, 6.06, 20.04], [-9.56, 6.14, 20.05], [-7.63, 8.05, 20.05], [-7.67, 4.11, 20.02], [-5.75, 1.93, 20.0], [-12.48, 8.52, 21.76], [-6.69, 3.0, 21.67], [-4.78, 6.06, 21.69], [-6.7, 6.17, 21.7], [-4.75, 8.03, 21.76], [-10.5, 4.14, 21.61], [-8.61, 1.92, 21.71], [-5.68, 0.16, 23.26], [-9.51, 3.16, 23.21], [-7.69, 6.02, 23.33], [-9.64, 6.01, 23.42], [-7.65, 8.05, 23.41], [-7.65, 4.13, 23.18], [-5.56, 2.07, 23.21], [-13.89, 6.86, 44.18], [-8.11, 4.25, 44.45], [-11.33, 7.14, 43.62], [-11.18, 4.44, 43.59], [-11.34, 7.15, 40.97], [-8.08, 1.66, 40.91], [-11.2, 4.46, 40.79], [-8.57, 4.67, 40.52], [-11.32, 4.55, 38.02], [-11.84, 7.61, 37.75], [-8.65, 4.76, 37.75], [-8.54, 2.11, 37.47], [-8.74, 4.81, 34.99], [-11.82, 5.02, 34.72], [-8.63, 2.17, 34.72], [-12.34, 8.09, 34.44], [-8.72, 2.22, 31.96], [-9.24, 5.28, 31.69], [-12.43, 8.15, 31.69], [-12.32, 5.49, 31.41], [-12.53, 8.24, 28.97], [-9.27, 2.75, 28.78], [-12.44, 5.57, 28.65], [-9.83, 5.82, 28.39], [-12.57, 5.69, 25.77], [-4.22, 5.84, 25.93], [-9.93, 5.91, 25.61], [-9.76, 3.26, 25.69], [-7.52, 1.15, 44.18], [-5.57, 7.11, 44.45], [-4.96, 1.43, 43.62], [-8.63, 7.29, 43.59], [-4.97, 1.44, 40.97], [-5.53, 4.52, 40.91], [-8.65, 7.31, 40.79], [-6.02, 7.53, 40.52], [-8.77, 7.41, 38.02], [-5.47, 1.9, 37.75], [-6.11, 7.62, 37.75], [-6.0, 4.97, 37.47], [-6.2, 7.67, 34.99], [-9.27, 7.88, 34.72], [-6.08, 5.02, 34.72], [-5.97, 2.37, 34.44], [-6.17, 5.08, 31.96], [-6.7, 8.14, 31.69], [-6.06, 2.43, 31.69], [-9.77, 8.35, 31.41], [-6.15, 2.54, 28.93], [-6.74, 5.59, 28.77], [-9.88, 8.46, 28.65], [-3.43, 0.08, 28.35], [-9.97, 8.54, 25.83], [-9.21, 0.2, 25.81], [-3.47, 0.07, 25.51], [-7.25, 6.0, 25.64], [-4.97, 4.0, 44.18], [-10.66, 1.4, 44.45], [-2.41, 4.28, 43.62], [-2.26, 1.58, 43.59], [-2.42, 4.3, 40.97], [-14.45, 7.37, 40.91], [-2.28, 1.6, 40.79], [-11.12, 1.82, 40.52], [-2.4, 1.69, 38.02], [-2.92, 4.76, 37.75], [-11.2, 1.9, 37.75], [-14.91, 7.82, 37.47], [-11.29, 1.96, 34.99], [-2.9, 2.16, 34.72], [-3.53, 7.88, 34.72], [-3.42, 5.23, 34.44], [-3.62, 7.94, 31.96], [-11.79, 2.43, 31.69], [-3.51, 5.29, 31.69], [-3.4, 2.64, 31.41], [-3.62, 5.38, 28.99], [-4.17, 8.48, 28.71], [-3.48, 2.71, 28.66], [-12.36, 2.96, 28.26], [-3.56, 2.77, 25.77], [-6.66, 2.98, 25.56], [-12.38, 2.96, 25.18], [-0.87, 0.26, 25.51]], "largest_force_eV_per_A": 0.045}, "notes_on_the_results": {"warnings": ["In the slab of RbHoS₂, the elements' potentials have shifted from the bulk's by amounts that differ by 0.27 eV, and their mean places its edges."]}, "run_times": ["structure search with the learned potential PET-MAD and D3 (238 atoms): 682 s on 16 vCPUs (AMD EPYC).", "r²SCAN+rVV10 potentials and edges of a bulk crystal in our DFT code, 2 runs (4 to 7 atoms): 5 to 7 s each on 16 vCPUs (AMD EPYC).", "HSE06 band edges of a bulk crystal in our DFT code (7 atoms): 10 s on 16 vCPUs (AMD EPYC).", "HSE06 band edges of a bulk crystal in our DFT code (4 atoms): 28 s on 16 vCPUs (Intel Xeon).", "r²SCAN+rVV10 relaxation of a slab in our DFT code, 3 runs (84 to 238 atoms): 43 to 543 s each on 16 vCPUs (AMD EPYC).", "r²SCAN+rVV10 single point of a slab in our DFT code, 3 runs (84 to 238 atoms): 28 to 535 s each on 16 vCPUs (AMD EPYC)."]}